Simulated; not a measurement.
{"material": "Pm-3m LaCd(100) on I-42m Cu₂HgSiTe₄(001)", "family": "metals on semiconductors and insulators", "design": {"substrate": "Cu2HgSiTe4", "film": "LaCd", "fit": 1}, "method": "One abrupt interface between two stoichiometric slabs in vacuum, at 0 K, with the film strained to the substrate. Indices are on the axes of each space group's standard setting. Each crystal was relaxed beforehand in r²SCAN+rVV10 in VASP. The learned potential PET-MAD ranked its faces and endings, and with D3 chose the arrangement, and but for magnetic metals and some other magnets set the film's thinning and inner displacements and each slab's far face, which DFT holds as they are. r²SCAN+rVV10 in our DFT code (PAW, 480 eV, dipole correction) relaxed up to 6 Å on each side of the interface, and the same atoms of each slab alone, for up to three pairs of endings. The values are those of the pair with the highest work of separation less the cost of its two cuts, which is the potential's less what the bare slabs gain in DFT. Band edges are those of the unstrained bulk crystals in HSE06, plus any spin–orbit shift from r²SCAN in VASP, lined up by the atoms' potentials in each slab's middle, and followed to the interface along any field there.", "check_against_measurements": {"summary": "The barriers were compared with published measurements on 249 pairs, whatever face was measured and with a pair's two barriers related by its measured gap, and were 0.45 eV off for electrons and 0.53 for holes (root mean square), with the largest misses on wide gaps. Their differences between two substrates under one metal beat predicting none, though for electrons only narrowly without the gaps of over 5 eV, but those between two metals on one substrate didn't: they were 0.44 eV off against 0.38, though 70% of those measured at 0.2 eV or more had the right sign. The works were compared with those of 62 pairs, mostly from liquid drops on ceramics or glass and then raised by 28% (the median by which the solid metals' calculated surface energies exceed their liquids' measured surface tensions), and were 0.76 J/m² too high on average, most of all on nitrides, SiC and diamond, and their differences were worse than predicting none (1.04 against 0.54 J/m²). The dipole is unchecked. Where two metals' barriers were calculated to differ by 0.65 eV or more, the measured difference was typically a third of that, so a ranking of metals is the calculation's, and may not hold in real contacts. The 25 electron barriers that were calculated at 0.6 eV or less, with 1.5 eV or more for holes, were 0.5 eV too low on average. About a fifth of the library was added after this comparison: most of its magnets, ordered alloys and semimetals, every crystal of over 24 atoms, and those with Pr, Nd or a noble gas. Eleven electron barriers with those metals, seven of them Cr's, were then 0.77 eV off, or 0.43 without Cr on BN, which was 2.2 eV too low. Three more were stopped unfinished.", "properties": {"electron barrier": {"bar": "missed, with an error in a change of substrate of 0.63 eV, against a bar of 0.40 and 1.31 for predicting no change", "least_change_taken_as_resolved": "0.65 eV"}, "hole barrier": {"bar": "missed, with an error in a change of substrate of 0.80 eV, against a bar of 0.40 and 1.71 for predicting no change", "least_change_taken_as_resolved": "0.8 eV"}}, "failed": {"a barrier's change between two metals on one substrate": "an error of 0.44 eV, against a bar of 0.40 and 0.38 for predicting no change", "work of separation": "an error in a change of 1.04 J/m², against a bar of 0.45 and 0.54 for predicting no change"}}, "warnings": ["Spin–orbit coupling may close or invert Cu₂HgSiTe₄'s gap, which these edges don't allow for, so they may be out by a few tenths of an eV.", "Nothing tests how far the two crystals would react in time, or whether this interface could be grown. Other faces, endings or oxygen contents can give very different values."], "caution": "Some of these results are doubtful; see the notes after them.", "substrate": {"formula": "Cu2HgSiTe4", "space_group": "I-42m", "lattice_lengths_A": [6.121, 6.121, 11.793], "face": "(001)", "cells_in_the_ending": 1, "outer_planes_before_relaxing": "Cu, Te₂ at 1.4 Å, HgSi at 2.9 Å (the cut goes through a plane of Cu₂, and leaves it partly filled, with Cu)", "on_the_relaxed_bare_face": "each element's outermost atom lies at a depth of 0.0 Å for Cu, 0.0 Å for Te, 1.6 Å for Hg and 1.7 Å for Si", "hse06_gap_eV": 0.69, "r2scan_rvv10_gap_without_spin_orbit_coupling_eV": 0.3, "spin_orbit_coupling_included": true, "bare_ionisation_energy_eV": 4.8, "bare_electron_affinity_eV": 4.1}, "film": {"formula": "LaCd", "space_group": "Pm-3m", "lattice_lengths_A": [3.905, 3.905, 3.905], "face": "(100)", "cells_in_the_ending": 1, "outer_planes_before_relaxing": "La, Cd at 2.0 Å", "on_the_relaxed_bare_face": "each element's outermost atom lies at a depth of 0.0 Å for La and 1.8 Å for Cd", "note": "The lattice lengths are the unstrained crystal's, and the bare levels the strained film's.", "bare_work_function_eV": 2.9}, "fit": "5 cells of LaCd(100) on 2 of Cu₂HgSiTe₄(001), with [02-1] along [110], in 74.9 Å² and 94 atoms; the film is strained by −0.9% and −0.9% in the plane and +1.5% along its normal", "values": {"electron_barrier_eV": 0.56, "hole_barrier_eV": 0.13, "work_of_separation_J_per_m2": 2.56, "shortest_distance_across_A": 3.0, "interface_dipole_eV": -1.77}, "standard_errors": {"electron_barrier_eV": 0.2, "hole_barrier_eV": 0.2, "interface_dipole_eV": 0.2}, "definitions": {"electron_barrier_eV": "The substrate's conduction edge less the Fermi level.", "hole_barrier_eV": "The Fermi level less the substrate's valence edge.", "work_of_separation_J_per_m2": "The energy to part the interface into two relaxed slabs, with the film still strained.", "shortest_distance_across_A": "The shortest distance between an atom of the substrate and one of the film.", "interface_dipole_eV": "How far joining raises the film's levels against the substrate's, from where a common vacuum level puts them.", "standard_errors": "Rough allowances for tied endings, a field in a slab, charge in r²SCAN's bands or a semimetal's gap on the k-mesh. They aren't statistical, and leave out the method's own error."}, "search": ["the learned potential PET-MAD, with D3's dispersion, relaxed 32 placings of 2 pairs of endings, and has a work of separation of 2.52 J/m² for this one", "Cu₂HgSiTe₄ ends, before relaxing and in one cell of its face, in Cu, Te₂ at 1.4 Å, HgSi at 2.9 Å (the cut goes through a plane of Cu₂, and leaves it partly filled, with Cu)", "LaCd ends, before relaxing and in one cell of its face, in La, Cd at 2.0 Å"], "other_endings": [], "bonding": "shortest distance across 3.00 Å (La–Te, the film's atom first); contacts within 1.17 times their covalent radii and 0.7 Å of both atoms' shortest: La–Te 18.7 per nm² at 3.00–3.28 Å, La–Cu 8.0 per nm² at 3.01–3.72 Å, La–Si 1.3 per nm² at 3.09 Å", "structure": {"cell_A": [[6.121, 6.121, 0.0], [-6.121, 6.121, 0.0], [0.0, 0.0, 46.08]], "symbols": "Cu Te Te Hg Si Te Te Cu Cu Te Te Hg Si Te Te Cu Cu Te Te Hg Si Te Te Cu Cu Te Te Hg Si Te Te Cu Cu Te Te Hg Si Te Te Cu Cu Te Te Hg Si Te Te Cu Cu Te Te Hg Si Te Te Cu Cu Te Te Hg Si Te Te Cu Cd La Cd La Cd La Cd La Cd La Cd La Cd La Cd La Cd La Cd La Cd La Cd La Cd La Cd La Cd La", "substrate_atoms": 64, "positions_from_the_learned_potential_A": [[-3.06, 6.17, 6.65], [1.2, 4.62, 6.68], [-1.15, 7.65, 6.68], [-3.07, 9.17, 8.18], [-0.0, 12.24, 8.34], [4.69, 4.71, 9.89], [-4.7, 7.53, 9.9], [-0.0, 9.18, 11.25], [3.06, 6.12, 11.25], [-1.66, 7.78, 12.6], [1.66, 4.46, 12.6], [0.0, 0.0, 14.2], [3.06, 3.06, 14.2], [1.66, 1.66, 15.79], [4.46, 4.46, 15.79], [-3.06, 6.12, 17.14], [0.0, 3.06, 17.14], [1.4, 4.72, 18.49], [-1.4, 7.52, 18.49], [3.06, 3.06, 20.09], [0.0, 0.0, 20.09], [4.72, 4.72, 21.69], [1.4, 1.4, 21.69], [-0.0, 9.18, 23.04], [3.06, 6.12, 23.04], [-1.53, 7.84, 24.68], [1.72, 4.4, 24.37], [0.86, 0.93, 25.63], [2.6, 2.69, 26.11], [-2.06, 6.21, 28.26], [-0.47, 10.35, 27.58], [3.02, 3.93, 28.04], [3.06, 6.17, 6.65], [1.2, 10.75, 6.68], [-1.15, 1.53, 6.68], [3.05, 9.17, 8.18], [-0.0, 6.12, 8.34], [-1.43, 4.71, 9.89], [1.43, 7.53, 9.9], [-0.0, 3.06, 11.25], [-3.06, 6.12, 11.25], [4.46, 7.78, 12.6], [1.66, 10.58, 12.6], [0.0, 6.12, 14.2], [-3.06, 3.06, 14.2], [1.66, 7.78, 15.79], [-1.66, 4.46, 15.79], [3.06, 6.12, 17.14], [0.0, 9.18, 17.14], [1.4, 10.84, 18.49], [-1.4, 1.4, 18.49], [-3.06, 3.06, 20.09], [0.0, 6.12, 20.09], [-1.4, 4.72, 21.69], [1.4, 7.52, 21.69], [-0.0, 3.06, 23.04], [-3.06, 6.12, 23.04], [4.41, 7.76, 24.41], [-4.53, 4.54, 24.33], [-0.87, 4.94, 25.4], [-2.81, 3.46, 25.91], [2.13, 6.63, 27.42], [-0.93, 2.57, 28.38], [-0.21, 7.71, 27.04], [-2.13, 6.17, 39.43], [0.32, 4.94, 37.57], [-2.12, 6.17, 35.59], [0.28, 5.05, 33.65], [-2.3, 5.88, 31.63], [0.47, 5.14, 29.58], [2.77, 3.72, 39.43], [-0.9, 8.61, 37.57], [2.78, 3.72, 35.59], [-0.96, 8.61, 33.55], [2.54, 3.8, 31.7], [-1.0, 8.63, 30.27], [0.32, 11.06, 39.43], [-3.35, 3.72, 37.57], [0.33, 11.07, 35.59], [-3.37, 3.63, 33.62], [0.71, 11.15, 31.62], [2.32, 9.57, 28.88], [-0.9, 2.49, 39.43], [-4.57, 7.39, 37.57], [-0.89, 2.5, 35.59], [-4.58, 7.45, 33.55], [-0.94, 2.68, 31.66], [-4.44, 7.65, 29.31], [1.55, 7.39, 39.43], [4.0, 6.16, 37.57], [1.56, 7.39, 35.59], [4.13, 6.09, 33.62], [1.74, 7.37, 31.74], [4.23, 6.06, 29.84]], "relaxed_positions_A": [[-3.06, 6.17, 6.65], [1.2, 4.62, 6.68], [-1.15, 7.65, 6.68], [-3.07, 9.17, 8.18], [-0.0, 12.24, 8.34], [4.69, 4.71, 9.89], [-4.7, 7.53, 9.9], [0.0, 9.18, 11.25], [3.06, 6.12, 11.25], [-1.66, 7.78, 12.6], [1.66, 4.46, 12.6], [0.0, 0.0, 14.2], [3.06, 3.06, 14.2], [1.66, 1.66, 15.79], [4.46, 4.46, 15.79], [-3.06, 6.12, 17.14], [0.0, 3.06, 17.14], [1.4, 4.72, 18.49], [-1.4, 7.52, 18.49], [3.06, 3.06, 20.09], [0.0, 0.0, 20.09], [4.72, 4.72, 21.69], [1.4, 1.4, 21.69], [0.0, 9.18, 23.04], [3.06, 6.12, 23.04], [-1.63, 7.86, 24.62], [1.72, 4.4, 24.38], [0.88, 0.87, 25.65], [2.54, 2.71, 26.15], [-2.06, 6.2, 28.31], [-0.54, 10.37, 27.54], [3.05, 3.71, 28.2], [3.06, 6.17, 6.65], [1.2, 10.75, 6.68], [-1.15, 1.53, 6.68], [3.05, 9.17, 8.18], [-0.0, 6.12, 8.34], [-1.43, 4.71, 9.89], [1.43, 7.53, 9.9], [0.0, 3.06, 11.25], [-3.06, 6.12, 11.25], [4.46, 7.78, 12.6], [1.66, 10.58, 12.6], [0.0, 6.12, 14.2], [-3.06, 3.06, 14.2], [1.66, 7.78, 15.79], [-1.66, 4.46, 15.79], [3.06, 6.12, 17.14], [0.0, 9.18, 17.14], [1.4, 10.84, 18.49], [-1.4, 1.4, 18.49], [-3.06, 3.06, 20.09], [0.0, 6.12, 20.09], [-1.4, 4.72, 21.69], [1.4, 7.52, 21.69], [0.0, 3.06, 23.04], [-3.06, 6.12, 23.04], [4.45, 7.76, 24.42], [-4.5, 4.5, 24.33], [-0.85, 5.01, 25.41], [-2.76, 3.46, 25.92], [2.01, 6.72, 27.46], [-0.89, 2.53, 28.35], [-0.3, 7.74, 26.93], [-2.08, 6.16, 39.49], [0.36, 4.93, 37.63], [-2.07, 6.16, 35.65], [0.35, 5.05, 33.62], [-2.3, 5.79, 31.62], [0.5, 5.06, 29.63], [2.81, 3.71, 39.49], [-0.86, 8.6, 37.63], [2.82, 3.71, 35.65], [-0.96, 8.53, 33.55], [2.66, 3.77, 31.75], [-0.93, 8.6, 30.21], [0.37, 11.05, 39.49], [-3.31, 3.7, 37.63], [0.38, 11.06, 35.65], [-3.27, 3.68, 33.79], [0.73, 11.05, 31.71], [2.31, 9.6, 28.82], [-0.86, 2.48, 39.49], [-4.53, 7.38, 37.63], [-0.85, 2.49, 35.65], [-4.57, 7.46, 33.59], [-1.04, 2.67, 31.66], [-4.48, 7.53, 29.53], [1.59, 7.38, 39.49], [4.04, 6.15, 37.63], [1.6, 7.38, 35.65], [4.18, 6.08, 33.62], [1.8, 7.51, 31.78], [4.16, 6.07, 29.81]], "largest_force_eV_per_A": 0.042}, "notes_on_the_results": {"known_limit": "Against measurements of liquid metals on crystals with a gap, this method's works of separation did worse than predicting no change. They are those of ideal, clean faces, and can be many times the measured ones, above all on diamond, SiC and nitrides. Our DFT code often warns that a k-mesh, which is shifted off Γ, lacks the crystal's symmetry. For 107 bulk crystals with that warning, the HSE06 gaps were within 0.1 eV of VASP's. Its effect on the slabs is untested. ", "warnings": ["Cu₂HgSiTe₄'s bare levels, and so the dipole, are those of its partly filled plane, and may be far from a real surface's. So may the line-up, where the crystals hardly bond.", "The Fermi level has reached r²SCAN's own valence band, whose carriers hold it back, so the barriers are less sure. The edges are read just behind the relaxed atoms.", "The joined cell has rearranged, moving an atom of Cu in Cu₂HgSiTe₄ by 3.2 Å, and another search could end elsewhere.", "The crystals have begun to react or mix, and the values include that. These atoms have lost at least half of their shortest bonds to their own crystal, and are bonded to the other: 2 Te of Cu₂HgSiTe₄ (from Hg to La).", "Alone, the slab of Cu₂HgSiTe₄ has rearranged, moving an atom of Cu by 1.3 Å. Its bare levels are that slab's, and the work is measured against it."]}, "run_times": ["structure search with the learned potential PET-MAD and D3 (94 atoms): 207 s on 16 vCPUs (AMD EPYC).", "r²SCAN+rVV10 potentials and edges of a bulk crystal in our DFT code (8 atoms): 10 s on 16 vCPUs (AMD EPYC).", "HSE06 band edges of a bulk crystal in our DFT code (8 atoms): 24 s on 16 vCPUs (AMD EPYC).", "r²SCAN+rVV10 relaxation of a slab in our DFT code, 2 runs (64 to 94 atoms): 122 to 294 s each on 16 vCPUs (Intel Xeon).", "r²SCAN+rVV10 single point of a slab in our DFT code, 2 runs (64 to 94 atoms): 104 to 279 s each on 16 vCPUs (Intel Xeon).", "r²SCAN+rVV10 relaxation of a slab in our DFT code (30 atoms): 164 s on 16 vCPUs (Intel Xeon).", "r²SCAN+rVV10 single point of a slab in our DFT code (30 atoms): 183 s on 16 vCPUs (Intel Xeon)."]}